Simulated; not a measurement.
{"material": "I4/mmm WSi₂(001) on P2₁/c Ba₂Bi₂O₅(011)", "family": "metals on semiconductors and insulators", "design": {"substrate": "Ba2Bi2O5", "film": "WSi2", "fit": 1}, "method": "One abrupt interface between two stoichiometric slabs in vacuum, at 0 K, with the film strained to the substrate. Each crystal was relaxed beforehand in r²SCAN+rVV10 in VASP. The learned potential PET-MAD ranked its faces and endings, and with D3 chose the arrangement, and but for a ferromagnet set the film's thinning and inner displacements and each slab's far face, which DFT holds as they are. r²SCAN+rVV10 in our DFT code (PAW, 480 eV, dipole correction) relaxed up to 6 Å on each side of the interface, and the same atoms of each slab alone, for up to three pairs of endings. The values are those of the pair with the highest work of separation less what its two cuts cost in the potential. Band edges are those of the unstrained bulk crystals in HSE06, plus any spin–orbit shift from r²SCAN in VASP, lined up by the atoms' potentials in each slab's middle, and followed to the interface along any field there.", "check_against_measurements": {"summary": "The barriers were compared with published measurements on 249 pairs, whatever face was measured and with a pair's two barriers related by its measured gap, and were 0.45 eV off for electrons and 0.53 for holes (root mean square), with the largest misses on wide gaps. Their differences between two substrates under one metal beat predicting none, though for electrons only narrowly without the gaps of over 5 eV, but those between two metals on one substrate didn't: they were 0.44 eV off against 0.38, though 70% of those measured at 0.2 eV or more had the right sign. The works were compared with those of 62 pairs, mostly from liquid drops on ceramics or glass and then raised by 28% (the median by which the solid metals' calculated surface energies exceed their liquids' measured surface tensions), and were 0.76 J/m² too high on average, most of all on nitrides, SiC and diamond, and their differences were worse than predicting none (1.04 against 0.54 J/m²). The dipole is unchecked. Where two metals' barriers were calculated to differ by 0.65 eV or more, the measured difference was typically a third of that, so a ranking of metals is the calculation's, and may not hold in real contacts. The 25 electron barriers that were calculated at 0.6 eV or less, with 1.5 eV or more for holes, were 0.5 eV too low on average. About a fifth of the library was added after this comparison: most of its magnets, ordered alloys and semimetals, every crystal of over 24 atoms, and those with Pr, Nd or a noble gas. Eleven electron barriers with those metals, seven of them Cr's, were then 0.77 eV off, or 0.43 without Cr on BN, which was 2.2 eV too low. Three more were stopped unfinished.", "properties": {"electron barrier": {"bar": "missed, with an error in a change of substrate of 0.63 eV, against a bar of 0.40 and 1.31 for predicting no change", "least_change_taken_as_resolved": "0.65 eV"}, "hole barrier": {"bar": "missed, with an error in a change of substrate of 0.80 eV, against a bar of 0.40 and 1.71 for predicting no change", "least_change_taken_as_resolved": "0.8 eV"}}, "failed": {"a barrier's change between two metals on one substrate": "an error of 0.44 eV, against a bar of 0.40 and 0.38 for predicting no change", "work of separation": "an error in a change of 1.04 J/m², against a bar of 0.45 and 0.54 for predicting no change"}}, "warnings": ["Nothing tests whether the two crystals would react, or whether this interface could be grown. Other faces, endings or oxygen contents can give very different values."], "caution": "Some of these results are doubtful; see the notes after them.", "substrate": {"formula": "Ba2Bi2O5", "space_group": "P2_1/c", "lattice_lengths_A": [7.339, 7.543, 6.07], "face": "(011)", "cells_in_the_ending": 1, "outer_planes_before_relaxing": "BiO, BaO at 0.5 Å, O₂ at 0.9 Å, BaBi at 1.2 Å", "hse06_gap_eV": 2.73, "spin_orbit_coupling_included": true, "bare_ionisation_energy_eV": 4.58, "bare_electron_affinity_eV": 1.85}, "film": {"formula": "WSi2", "space_group": "I4/mmm", "lattice_lengths_A": [3.204, 3.204, 7.795], "face": "(001)", "cells_in_the_ending": 1, "outer_planes_before_relaxing": "Si, W at 1.3 Å, Si at 2.6 Å", "bare_work_function_eV": 4.66}, "fit": "7 cells of WSi₂(001) on 1 of Ba₂Bi₂O₅(011), with [120] along [100], in 70.6 Å² and 135 atoms; the film is strained by +2.9% and −4.5% in the plane and +0.4% along its normal", "values": {"electron_barrier_eV": 0.58, "hole_barrier_eV": 2.15, "work_of_separation_J_per_m2": 1.84, "shortest_distance_across_A": 1.64, "interface_dipole_eV": 2.24}, "standard_errors": {}, "definitions": {"electron_barrier_eV": "The substrate's conduction edge less the Fermi level.", "hole_barrier_eV": "The Fermi level less the substrate's valence edge.", "work_of_separation_J_per_m2": "The energy to part the interface into two relaxed slabs, with the film still strained.", "shortest_distance_across_A": "The shortest distance between an atom of the substrate and one of the film.", "interface_dipole_eV": "How far joining raises the film's levels against the substrate's, from where a common vacuum level puts them."}, "search": ["the learned potential PET-MAD, with D3's dispersion, relaxed 32 placings, and has a work of separation of 1.70 J/m² for this one", "Ba₂Bi₂O₅ ends, before relaxing and in one cell of its face, in BiO, BaO at 0.5 Å, O₂ at 0.9 Å, BaBi at 1.2 Å", "WSi₂ ends, before relaxing and in one cell of its face, in Si, W at 1.3 Å, Si at 2.6 Å"], "other_endings": [], "bonding": "shortest distance across 1.64 Å (Si–O, the film's atom first); contacts within 1.17 times their covalent radii and 0.7 Å of both atoms' shortest: Si–O 4.3 per nm² at 1.64–1.68 Å, Si–Bi 2.8 per nm² at 2.63–2.77 Å, Si–Ba 4.3 per nm² at 3.03–3.37 Å, W–Bi 1.4 per nm² at 3.22 Å", "structure": {"cell_A": [[7.339, 0.0, 0.0], [1.117, 9.617, 0.0], [0.0, 0.0, 43.2]], "symbols": "Bi O O Ba O O Bi Ba O O Ba Bi O O Ba O O Bi Bi O O Ba O O Bi Ba O O Ba Bi O O Ba O O Bi Bi O O Ba O O Bi Ba O O Ba Bi O O Ba O O Bi Bi O O Ba O O Bi Ba O O Ba Bi O O Ba O O Bi Si W Si Si W Si Si W Si Si W Si Si W Si Si W Si Si W Si Si W Si Si W Si Si W Si Si W Si Si W Si Si W Si Si W Si Si W Si Si W Si Si W Si Si W Si Si W Si Si W Si Si W Si", "substrate_atoms": 72, "positions_from_the_learned_potential_A": [[5.08, 7.88, 6.72], [3.09, 3.05, 7.12], [3.85, 9.49, 7.11], [1.45, 7.41, 7.28], [0.74, 5.0, 7.58], [3.86, 6.73, 7.87], [4.45, 1.68, 7.67], [0.88, 2.09, 7.77], [6.43, 8.23, 8.26], [5.77, 3.21, 8.63], [3.24, 4.61, 9.19], [6.88, 4.98, 9.24], [0.47, 0.1, 9.39], [3.48, 1.54, 9.55], [3.91, 8.56, 9.96], [1.35, 6.82, 9.88], [0.92, 3.79, 10.23], [7.63, 8.51, 10.42], [4.98, 1.92, 11.32], [4.23, 6.63, 11.63], [3.88, 3.64, 11.79], [1.32, 1.84, 11.79], [1.78, 8.73, 12.14], [3.66, 0.75, 12.42], [5.54, 5.27, 12.48], [1.88, 5.73, 12.51], [6.22, 2.21, 13.21], [6.78, 7.02, 13.21], [4.34, 8.31, 13.9], [8.02, 8.77, 13.93], [1.45, 3.68, 13.99], [4.44, 5.31, 14.27], [3.78, 2.59, 14.62], [1.22, 0.78, 14.62], [2.01, 7.45, 14.81], [7.46, 2.52, 15.08], [6.1, 5.61, 16.02], [4.22, 0.68, 16.28], [5.0, 7.35, 16.47], [2.44, 5.54, 16.47], [1.78, 2.82, 16.82], [4.78, 4.45, 17.1], [6.66, 8.98, 17.16], [3.0, 9.43, 17.19], [7.34, 5.92, 17.89], [6.78, 1.11, 17.89], [4.34, 2.4, 18.58], [0.68, 2.86, 18.61], [2.56, 7.38, 18.67], [5.56, 9.02, 18.95], [4.91, 6.25, 19.32], [2.38, 4.49, 19.36], [2.0, 1.54, 19.49], [1.24, 6.21, 19.74], [7.32, 9.24, 20.5], [5.19, 4.36, 21.25], [5.4, 1.45, 21.14], [3.57, 9.19, 21.02], [2.88, 6.53, 21.69], [5.93, 8.05, 21.58], [6.59, 3.29, 22.31], [2.82, 3.67, 22.04], [1.23, 9.04, 22.34], [7.77, 5.12, 22.43], [5.13, 6.24, 23.28], [1.5, 6.88, 23.28], [2.92, 1.3, 22.93], [5.55, 3.79, 24.28], [5.08, 0.14, 23.58], [3.97, 8.25, 24.43], [2.76, 5.32, 24.39], [1.31, 0.96, 24.29], [5.6, 4.03, 36.48], [3.42, 3.34, 35.17], [5.6, 4.03, 33.92], [3.42, 3.34, 32.62], [5.6, 4.03, 31.32], [3.42, 3.35, 30.02], [5.62, 4.03, 28.68], [3.43, 3.36, 27.49], [5.61, 3.92, 25.95], [6.97, 6.78, 36.48], [4.79, 6.09, 35.17], [6.97, 6.77, 33.92], [4.79, 6.09, 32.62], [6.97, 6.78, 31.32], [4.8, 6.09, 30.0], [6.95, 6.78, 28.68], [4.81, 6.07, 27.41], [6.99, 6.84, 26.04], [2.62, 5.4, 36.48], [7.78, 4.71, 35.17], [2.61, 5.4, 33.92], [7.78, 4.72, 32.62], [2.61, 5.4, 31.32], [7.77, 4.72, 30.01], [2.63, 5.4, 28.7], [7.77, 4.75, 27.43], [2.69, 5.36, 26.03], [8.34, 9.53, 36.48], [6.16, 8.84, 35.17], [8.34, 9.52, 33.92], [6.16, 8.84, 32.62], [8.33, 9.53, 31.32], [6.15, 8.83, 30.02], [8.34, 9.5, 28.71], [6.11, 8.85, 27.47], [8.26, 9.38, 26.2], [3.99, 8.15, 36.48], [1.81, 7.46, 35.17], [3.98, 8.15, 33.92], [1.8, 7.46, 32.62], [3.98, 8.15, 31.32], [1.81, 7.46, 30.02], [3.97, 8.14, 28.69], [1.82, 7.43, 27.46], [3.95, 8.12, 26.06], [1.25, 2.66, 36.48], [6.41, 1.97, 35.17], [1.25, 2.65, 33.92], [6.41, 1.97, 32.62], [1.25, 2.66, 31.32], [6.42, 1.97, 30.01], [1.24, 2.67, 28.7], [6.43, 1.95, 27.44], [1.28, 2.83, 26.16], [4.24, 1.28, 36.48], [2.06, 0.59, 35.17], [4.23, 1.28, 33.92], [2.06, 0.59, 32.62], [4.23, 1.28, 31.32], [2.05, 0.59, 30.02], [4.23, 1.28, 28.73], [2.04, 0.6, 27.43], [4.2, 1.36, 26.27]], "relaxed_positions_A": [[5.08, 7.88, 6.72], [3.09, 3.05, 7.12], [3.85, 9.49, 7.11], [1.45, 7.41, 7.28], [0.74, 5.0, 7.58], [3.86, 6.73, 7.87], [4.45, 1.68, 7.67], [0.88, 2.09, 7.77], [6.43, 8.23, 8.26], [5.77, 3.21, 8.63], [3.24, 4.61, 9.19], [6.88, 4.98, 9.24], [0.47, 0.1, 9.39], [3.48, 1.54, 9.55], [3.91, 8.56, 9.96], [1.35, 6.82, 9.88], [0.92, 3.79, 10.23], [7.63, 8.51, 10.42], [4.98, 1.92, 11.32], [4.23, 6.63, 11.63], [3.88, 3.64, 11.79], [1.32, 1.84, 11.79], [1.78, 8.73, 12.14], [3.66, 0.75, 12.42], [5.54, 5.27, 12.48], [1.88, 5.73, 12.51], [6.22, 2.21, 13.21], [6.78, 7.02, 13.21], [4.34, 8.31, 13.9], [8.02, 8.77, 13.93], [1.45, 3.68, 13.99], [4.44, 5.31, 14.27], [3.78, 2.59, 14.62], [1.22, 0.78, 14.62], [2.01, 7.45, 14.81], [7.46, 2.52, 15.08], [6.1, 5.61, 16.02], [4.22, 0.68, 16.28], [5.0, 7.35, 16.47], [2.44, 5.54, 16.47], [1.78, 2.82, 16.82], [4.78, 4.45, 17.1], [6.66, 8.98, 17.16], [3.0, 9.43, 17.19], [7.34, 5.92, 17.89], [6.78, 1.11, 17.89], [4.34, 2.4, 18.58], [0.68, 2.86, 18.61], [2.56, 7.38, 18.67], [5.56, 9.02, 18.95], [4.93, 6.25, 19.35], [2.38, 4.48, 19.36], [2.0, 1.52, 19.43], [1.27, 6.21, 19.78], [7.35, 9.26, 20.5], [5.23, 4.37, 21.27], [5.46, 1.48, 21.11], [3.59, 9.18, 20.99], [2.9, 6.55, 21.64], [5.95, 8.08, 21.58], [6.66, 3.33, 22.29], [2.87, 3.69, 22.07], [1.24, 9.03, 22.33], [7.8, 5.18, 22.39], [5.16, 6.25, 23.25], [1.54, 6.91, 23.29], [2.9, 1.3, 22.82], [5.61, 3.77, 24.26], [5.12, 0.23, 23.56], [3.96, 8.21, 24.44], [2.77, 5.3, 24.42], [1.4, 0.94, 24.32], [5.58, 4.03, 36.5], [3.39, 3.34, 35.19], [5.57, 4.02, 33.94], [3.39, 3.34, 32.64], [5.57, 4.03, 31.34], [3.4, 3.34, 30.03], [5.61, 4.02, 28.69], [3.43, 3.36, 27.45], [5.7, 3.9, 25.94], [6.94, 6.78, 36.5], [4.76, 6.09, 35.19], [6.94, 6.77, 33.94], [4.76, 6.09, 32.64], [6.94, 6.78, 31.34], [4.76, 6.08, 30.02], [6.92, 6.78, 28.67], [4.78, 6.05, 27.42], [6.97, 6.92, 25.96], [2.59, 5.4, 36.5], [7.75, 4.71, 35.19], [2.59, 5.4, 33.94], [7.75, 4.71, 32.64], [2.58, 5.4, 31.34], [7.75, 4.72, 30.02], [2.6, 5.41, 28.71], [7.74, 4.78, 27.41], [2.65, 5.39, 26.05], [8.31, 9.52, 36.5], [6.13, 8.83, 35.19], [8.31, 9.52, 33.94], [6.13, 8.84, 32.64], [8.3, 9.52, 31.34], [6.12, 8.83, 30.03], [8.3, 9.51, 28.73], [6.07, 8.84, 27.45], [8.24, 9.39, 26.23], [3.96, 8.15, 36.5], [1.78, 7.46, 35.19], [3.95, 8.15, 33.94], [1.78, 7.46, 32.64], [3.95, 8.15, 31.34], [1.77, 7.46, 30.03], [3.94, 8.13, 28.71], [1.79, 7.43, 27.45], [3.95, 8.13, 26.07], [1.22, 2.65, 36.5], [6.38, 1.97, 35.19], [1.22, 2.65, 33.94], [6.38, 1.97, 32.64], [1.22, 2.65, 31.34], [6.38, 1.97, 30.02], [1.22, 2.68, 28.71], [6.42, 1.96, 27.45], [1.22, 2.79, 26.19], [4.21, 1.28, 36.5], [2.03, 0.59, 35.19], [4.2, 1.28, 33.94], [2.03, 0.59, 32.64], [4.2, 1.28, 31.34], [2.02, 0.6, 30.02], [4.2, 1.28, 28.71], [1.99, 0.58, 27.47], [4.11, 1.32, 26.21]], "largest_force_eV_per_A": 0.053}, "notes_on_the_results": {"known_limit": "The crystals have begun to react or mix, which the values include, where atoms have lost at least half of their shortest bonds to their own crystal and are bonded to the other: 1 O of Ba₂Bi₂O₅ (from Bi to Si) and 1 Bi of Ba₂Bi₂O₅ (from O to Si). Against measurements of liquid metals on crystals with a gap, this method's works of separation did worse than predicting no change. They are those of ideal, clean faces, and can be many times the measured ones, above all on diamond, SiC and nitrides."}, "run_times": ["structure search with the learned potential PET-MAD and D3 (135 atoms): 265 s on 16 vCPUs (AMD EPYC).", "r²SCAN+rVV10 potentials and edges of a bulk crystal in our DFT code (18 atoms): 12 s on 16 vCPUs (Intel Xeon).", "HSE06 band edges of a bulk crystal in our DFT code (18 atoms): 12 s on 60 vCPUs (AMD EPYC).", "r²SCAN+rVV10 relaxation of a slab in our DFT code, 3 runs (63 to 135 atoms): 42 to 447 s each on 16 vCPUs (AMD EPYC, Intel Xeon).", "r²SCAN+rVV10 single point of a slab in our DFT code, 3 runs (63 to 135 atoms): 39 to 339 s each on 16 vCPUs (AMD EPYC, Intel Xeon)."]}